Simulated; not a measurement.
{"material": "Fm-3m K₂PdCl₆(111) on R-3m Bi₂Te₃(0001)", "family": "junctions of semiconductors and insulators", "design": {"substrate": "Bi2Te3", "film": "K2PdCl6", "fit": 1}, "method": "One abrupt interface between two stoichiometric slabs in vacuum, at 0 K, with the film strained to the substrate. Indices are on the axes of each space group's standard setting. Each crystal was relaxed beforehand in r²SCAN+rVV10 in VASP. The learned potential PET-MAD ranked its faces and endings, and with D3 chose the arrangement, and but for magnetic metals and some other magnets set the film's thinning and inner displacements and each slab's far face, which DFT holds as they are. r²SCAN+rVV10 in our DFT code (PAW, 480 eV, dipole correction) relaxed up to 6 Å on each side of the interface, and the same atoms of each slab alone, for up to three pairs of endings. The values are those of the pair with the highest work of separation less the cost of its two cuts, which is the potential's less what the bare slabs gain in DFT. Band edges are those of the unstrained bulk crystals in HSE06, plus any spin–orbit shift, lined up by the atoms' potentials in each slab's middle, and followed to the interface along any field there. The spin–orbit shifts of Bi₂Te₃ are HSE06's own, on that build. They're how far the whole zone's edges move, against the mean potential, when the coupling is turned on. The spin–orbit shifts of K₂PdCl₆ are from r²SCAN in VASP.", "check_against_measurements": {"summary": "The valence offsets were compared with published measurements on 103 pairs, whatever face was measured, and the conduction offsets on 40, many of them derived from measured gaps. They were 0.91 and 0.93 eV off (root mean square). Half of the valence offsets were within 0.38 eV, but 19 missed by over 1 eV, and the worst by 3.9 eV. Sorted afterwards, those with a face that is said to be made neutral by a partly filled plane, or with a warning of a field, did no better than predicting no change, and those with a gap of over 6 eV were about 1.2 eV off. The work and the dipole are unchecked. About a fifth of the library was added after this comparison: most of its magnets, ordered alloys and semimetals, every crystal of over 24 atoms, and those with Pr, Nd or a noble gas.", "properties": {"valence offset": {"bar": "missed, with a mean error in a change of 0.92 eV, against a bar of 0.35 and 1.76 for predicting no change", "least_change_taken_as_resolved": "0.95 eV"}, "conduction offset": {"bar": "missed, with a mean error in a change of 0.70 eV, against a bar of 0.35 and 1.42 for predicting no change", "least_change_taken_as_resolved": "0.95 eV"}}}, "known_limit": "Our DFT code often warns that a k-mesh, which is shifted off Γ, lacks the crystal's symmetry. For 107 bulk crystals with that warning, the HSE06 gaps were within 0.1 eV of VASP's. Its effect on the slabs is untested.", "warnings": ["Nothing tests how far the two crystals would react in time, or whether this interface could be grown. Other faces, endings or oxygen contents can give very different values."], "caution": "Some of these results are doubtful; see the notes after them.", "substrate": {"formula": "Bi2Te3", "space_group": "R-3m", "lattice_lengths_A": [4.393, 4.393, 31.582], "face": "(0001)", "cells_in_the_ending": 1, "outer_planes_before_relaxing": "Te, Bi at 1.7 Å", "on_the_relaxed_bare_face": "each element's outermost atom lies at a depth of 0.0 Å for Te and 1.7 Å for Bi", "hse06_gap_eV": 0.08, "r2scan_rvv10_gap_without_spin_orbit_coupling_eV": 0.72, "spin_orbit_coupling_included": true, "bare_ionisation_energy_eV": 5.29, "bare_electron_affinity_eV": 5.21}, "film": {"formula": "K2PdCl6", "space_group": "Fm-3m", "lattice_lengths_A": [9.62, 9.62, 9.62], "face": "(111)", "cells_in_the_ending": 1, "outer_planes_before_relaxing": "KCl₃, Pd at 1.4 Å, KCl₃ at 2.7 Å", "on_the_relaxed_bare_face": "each element's outermost atom lies at a depth of 0.0 Å for Cl, 0.2 Å for K and 1.3 Å for Pd", "note": "The lattice lengths are the unstrained crystal's, and the bare levels the strained film's.", "hse06_gap_eV": 2.14, "r2scan_rvv10_gap_without_spin_orbit_coupling_eV": 1.23, "spin_orbit_coupling_included": true, "bare_ionisation_energy_eV": 7.69, "bare_electron_affinity_eV": 5.55}, "fit": "3 cells of K₂PdCl₆(111) on 7 of Bi₂Te₃(0001), with [1-21] along [41-50], in 117.0 Å² and 213 atoms; the film is strained by −1.4% and −1.4% in the plane and +1.2% along its normal", "values": {"valence_offset_eV": -1.79, "conduction_offset_eV": 0.26, "work_of_separation_J_per_m2": 0.22, "shortest_distance_across_A": 3.44, "interface_dipole_eV": 0.6, "alignment": "straddling (type I), with the lower conduction edge in Bi₂Te₃ and the higher valence edge in Bi₂Te₃"}, "standard_errors": {"valence_offset_eV": 0.2, "conduction_offset_eV": 0.2, "interface_dipole_eV": 0.2}, "definitions": {"valence_offset_eV": "The film's valence edge less the substrate's.", "conduction_offset_eV": "The film's conduction edge less the substrate's.", "work_of_separation_J_per_m2": "The energy to part the interface into two relaxed slabs, with the film still strained.", "shortest_distance_across_A": "The shortest distance between an atom of the substrate and one of the film.", "interface_dipole_eV": "How far joining raises the film's levels against the substrate's, from where a common vacuum level puts them.", "standard_errors": "Rough allowances for tied endings, a field in a slab, charge in r²SCAN's bands or a semimetal's gap on the k-mesh. They aren't statistical, and leave out the method's own error."}, "search": ["the learned potential PET-MAD, with D3's dispersion, relaxed 32 placings, and has a work of separation of 0.26 J/m² for this one", "Bi₂Te₃ ends, before relaxing and in one cell of its face, in Te, Bi at 1.7 Å", "K₂PdCl₆ ends, before relaxing and in one cell of its face, in KCl₃, Pd at 1.4 Å, KCl₃ at 2.7 Å"], "other_endings": [], "bonding": "shortest distance across 3.44 Å (Cl–Te, the film's atom first); contacts within 1.17 times their covalent radii and 0.7 Å of both atoms' shortest: K–Te 2.6 per nm² at 3.73–3.84 Å", "structure": {"cell_A": [[-2.197, 11.414, 0.0], [-8.786, -7.609, 0.0], [0.0, 0.0, 64.8]], "symbols": "Te Bi Te Bi Te Te Bi Te Bi Te Te Bi Te Bi Te Te Bi Te Bi Te Te Bi Te Bi Te Te Bi Te Bi Te Te Bi Te Bi Te Te Bi Te Bi Te Te Bi Te Bi Te Te Bi Te Bi Te Te Bi Te Bi Te Te Bi Te Bi Te Te Bi Te Bi Te Te Bi Te Bi Te Te Bi Te Bi Te Te Bi Te Bi Te Te Bi Te Bi Te Te Bi Te Bi Te Te Bi Te Bi Te Te Bi Te Bi Te Te Bi Te Bi Te K Cl Cl Cl Pd Cl Cl Cl K K Cl Cl Cl Pd Cl Cl Cl K K Cl Cl Cl Pd Cl Cl Cl K K Cl Cl Cl Pd Cl Cl Cl K K Cl Cl Cl Pd Cl Cl Cl K K Cl Cl Cl Pd Cl Cl Cl K K Cl Cl Cl Pd Cl Cl Cl K K Cl Cl Cl Pd Cl Cl Cl K K Cl Cl Cl Pd Cl Cl Cl K K Cl Cl Cl Pd Cl Cl Cl K K Cl Cl Cl Pd Cl Cl Cl K K Cl Cl Cl Pd Cl Cl Cl K", "substrate_atoms": 105, "positions_from_the_learned_potential_A": [[-6.58, -3.8, 6.67], [-4.39, -2.53, 8.38], [-6.59, -1.26, 10.45], [-6.59, -3.8, 12.48], [-4.39, -2.54, 14.2], [-6.59, -1.27, 17.21], [-4.39, -0.0, 18.93], [-4.39, -2.54, 20.97], [-6.59, -1.27, 23.01], [-4.39, -0.0, 24.73], [-4.39, -2.54, 27.74], [-6.59, -1.27, 29.46], [-6.58, -3.82, 31.48], [-4.41, -2.56, 33.57], [-6.61, -1.29, 35.24], [-8.78, 0.0, 6.67], [-6.58, 1.27, 8.38], [-8.78, 2.54, 10.45], [-8.79, 0.0, 12.48], [-6.59, 1.27, 14.2], [-8.79, 2.54, 17.21], [-6.59, 3.8, 18.93], [-6.59, 1.27, 20.97], [-8.79, 2.54, 23.01], [-6.59, 3.8, 24.73], [-6.59, 1.27, 27.74], [-8.79, 2.54, 29.46], [-8.78, -0.0, 31.46], [-6.6, 1.28, 33.56], [-8.8, 2.5, 35.25], [-4.39, 0.0, 6.67], [-2.19, 1.27, 8.38], [-4.39, 2.54, 10.45], [-4.39, 0.0, 12.48], [-2.2, 1.27, 14.2], [-4.39, 2.54, 17.21], [-2.2, 3.8, 18.93], [-2.2, 1.27, 20.97], [-4.39, 2.54, 23.01], [-2.2, 3.8, 24.73], [-2.2, 1.27, 27.74], [-4.39, 2.54, 29.46], [-4.39, -0.01, 31.49], [-2.18, 1.27, 33.57], [-4.41, 2.56, 35.25], [-6.58, 3.81, 6.67], [-4.39, 5.08, 8.38], [-6.59, 6.34, 10.45], [-6.59, 3.8, 12.48], [-4.39, 5.07, 14.2], [-6.59, 6.34, 17.21], [-4.39, 7.61, 18.93], [-4.39, 5.07, 20.97], [-6.59, 6.34, 23.01], [-4.39, 7.61, 24.73], [-4.39, 5.07, 27.74], [-6.59, 6.34, 29.46], [-6.61, 3.8, 31.48], [-4.39, 5.07, 33.55], [-6.56, 6.33, 35.27], [-10.98, 3.81, 6.67], [-8.78, 5.08, 8.38], [-8.78, -5.07, 10.45], [-8.79, -7.61, 12.48], [-8.79, 5.07, 14.2], [-8.79, -5.07, 17.21], [-6.59, -3.8, 18.93], [-8.79, 5.07, 20.97], [-8.79, -5.07, 23.01], [-6.59, -3.8, 24.73], [-8.79, 5.07, 27.74], [-8.79, -5.07, 29.46], [-0.01, 0.02, 31.48], [-8.79, 5.07, 33.59], [-8.79, -5.04, 35.26], [-2.19, 3.81, 6.67], [-8.78, -2.53, 8.38], [-2.19, 6.34, 10.45], [-2.2, 3.8, 12.48], [-8.79, -2.54, 14.2], [-2.2, 6.34, 17.21], [-8.79, -0.0, 18.93], [-8.79, -2.54, 20.97], [-2.2, 6.34, 23.01], [-8.79, -0.0, 24.73], [-8.79, -2.54, 27.74], [-2.2, 6.34, 29.46], [-2.2, 3.8, 31.46], [-8.81, -2.53, 33.54], [-2.21, 6.34, 35.25], [-4.39, 7.61, 6.67], [-2.19, 8.88, 8.38], [-2.19, -1.26, 10.45], [-4.39, 7.61, 12.48], [-2.2, 8.88, 14.2], [-2.2, -1.27, 17.21], [-0.0, -0.0, 18.93], [-2.2, 8.88, 20.97], [-2.2, -1.27, 23.01], [-0.0, -0.0, 24.73], [-2.2, 8.88, 27.74], [-2.2, -1.27, 29.46], [-4.4, 7.62, 31.46], [-2.21, 8.85, 33.55], [-2.18, -1.28, 35.24], [-8.31, 1.27, 57.94], [-3.89, 5.09, 58.12], [-5.01, 1.86, 58.13], [-7.25, 4.46, 58.12], [-2.45, 6.34, 56.79], [-9.83, -0.03, 55.42], [-8.68, 3.24, 55.41], [-6.42, 0.61, 55.41], [-5.38, 3.81, 55.31], [-2.45, 6.35, 52.53], [-6.81, 2.57, 52.46], [-5.74, 5.66, 52.47], [-3.6, 3.2, 52.46], [-5.38, 3.81, 51.11], [-3.96, 5.05, 49.76], [-5.03, 1.96, 49.76], [-7.17, 4.42, 49.76], [-8.31, 1.27, 49.7], [-5.38, 3.81, 46.9], [-9.74, 0.03, 46.84], [-8.67, 3.12, 46.84], [-6.53, 0.66, 46.84], [-8.31, 1.27, 45.49], [-6.89, 2.51, 44.14], [-7.96, -0.58, 44.14], [-10.09, 1.89, 44.14], [-2.46, 6.34, 44.08], [-8.3, 1.26, 41.36], [-3.87, 5.13, 41.08], [-4.97, 1.84, 41.12], [-7.24, 4.47, 41.26], [-9.04, 5.07, 39.93], [-9.76, -0.03, 38.38], [-8.68, 3.21, 38.59], [-6.41, 0.67, 38.38], [-5.43, 3.82, 38.71], [-1.72, 2.54, 57.94], [-6.09, -1.25, 58.12], [-7.21, -4.48, 58.13], [-9.45, -1.89, 58.12], [-4.65, -0.0, 56.79], [-3.24, 1.23, 55.42], [-2.09, 4.5, 55.41], [-8.62, -5.73, 55.41], [-7.58, -2.54, 55.31], [-4.65, 0.0, 52.53], [-9.01, -3.77, 52.46], [-7.94, -0.68, 52.47], [-5.79, -3.14, 52.46], [-7.58, -2.53, 51.11], [-6.16, -1.3, 49.76], [-7.22, -4.39, 49.76], [-9.36, -1.92, 49.76], [-1.72, 2.54, 49.7], [-7.58, -2.53, 46.9], [-3.15, 1.3, 46.84], [-2.08, 4.39, 46.84], [-8.72, -5.68, 46.84], [-1.72, 2.54, 45.49], [-9.08, -3.83, 44.14], [-1.37, 0.69, 44.14], [-3.5, 3.16, 44.14], [-4.65, 0.0, 44.08], [-1.72, 2.53, 41.36], [-6.07, -1.19, 41.13], [-7.19, -4.49, 41.3], [-9.49, -1.91, 41.11], [-2.44, 6.33, 39.7], [-3.18, 1.21, 38.39], [-2.1, 4.47, 38.34], [-8.68, -5.74, 38.64], [-7.54, -2.57, 38.74], [-6.12, 7.61, 57.94], [-10.48, 3.83, 58.12], [-2.82, 8.2, 58.13], [-2.86, -0.62, 58.12], [-9.04, 5.07, 56.79], [-7.63, 6.31, 55.42], [-4.29, -1.84, 55.41], [-4.23, 6.95, 55.41], [-3.19, 10.15, 55.31], [-9.04, 5.08, 52.53], [-4.61, 8.91, 52.46], [-1.35, 0.58, 52.47], [-10.19, 1.93, 52.46], [-3.19, 10.15, 51.11], [-10.55, 3.78, 49.76], [-2.83, 8.3, 49.76], [-2.77, -0.65, 49.76], [-6.12, 7.61, 49.7], [-3.19, 10.15, 46.9], [-7.54, 6.37, 46.84], [-4.28, -1.95, 46.84], [-4.33, 7.0, 46.84], [-6.12, 7.61, 45.49], [-4.69, 8.85, 44.14], [-5.76, 5.76, 44.14], [-5.7, -3.18, 44.14], [-9.04, 5.08, 44.08], [-6.12, 7.61, 41.37], [-10.43, 3.82, 41.31], [-2.79, 8.16, 41.11], [-2.89, -0.63, 41.13], [-4.64, 0.0, 39.73], [-7.65, 6.33, 38.55], [-4.31, -1.88, 38.39], [-4.21, 6.98, 38.33], [-3.14, 10.16, 38.75]], "relaxed_positions_A": [[-6.58, -3.8, 6.67], [-4.39, -2.53, 8.38], [-6.59, -1.26, 10.45], [-6.59, -3.8, 12.48], [-4.39, -2.54, 14.2], [-6.59, -1.27, 17.21], [-4.39, 0.0, 18.93], [-4.39, -2.54, 20.97], [-6.59, -1.27, 23.01], [-4.39, 0.0, 24.73], [-4.39, -2.54, 27.74], [-6.59, -1.27, 29.46], [-6.58, -3.82, 31.5], [-4.41, -2.55, 33.54], [-6.61, -1.29, 35.23], [-8.78, 0.0, 6.67], [-6.58, 1.27, 8.38], [-8.78, 2.54, 10.45], [-8.79, 0.0, 12.48], [-6.59, 1.27, 14.2], [-8.79, 2.54, 17.21], [-6.59, 3.8, 18.93], [-6.59, 1.27, 20.97], [-8.79, 2.54, 23.01], [-6.59, 3.8, 24.73], [-6.59, 1.27, 27.74], [-8.79, 2.54, 29.46], [-8.78, 0.01, 31.47], [-6.6, 1.27, 33.53], [-8.8, 2.49, 35.24], [-4.39, 0.0, 6.67], [-2.19, 1.27, 8.38], [-4.39, 2.54, 10.45], [-4.39, 0.0, 12.48], [-2.2, 1.27, 14.2], [-4.39, 2.54, 17.21], [-2.2, 3.8, 18.93], [-2.2, 1.27, 20.97], [-4.39, 2.54, 23.01], [-2.2, 3.8, 24.73], [-2.2, 1.27, 27.74], [-4.39, 2.54, 29.46], [-4.39, -0.0, 31.5], [-2.18, 1.27, 33.54], [-4.4, 2.56, 35.23], [-6.58, 3.81, 6.67], [-4.39, 5.08, 8.38], [-6.59, 6.34, 10.45], [-6.59, 3.8, 12.48], [-4.39, 5.07, 14.2], [-6.59, 6.34, 17.21], [-4.39, 7.61, 18.93], [-4.39, 5.07, 20.97], [-6.59, 6.34, 23.01], [-4.39, 7.61, 24.73], [-4.39, 5.07, 27.74], [-6.59, 6.34, 29.46], [-6.61, 3.8, 31.5], [-4.38, 5.08, 33.53], [-6.55, 6.34, 35.26], [-10.98, 3.81, 6.67], [-8.78, 5.08, 8.38], [-8.78, -5.07, 10.45], [-8.79, -7.61, 12.48], [-8.79, 5.07, 14.2], [-8.79, -5.07, 17.21], [-6.59, -3.8, 18.93], [-8.79, 5.07, 20.97], [-8.79, -5.07, 23.01], [-6.59, -3.8, 24.73], [-8.79, 5.07, 27.74], [-8.79, -5.07, 29.46], [0.0, 0.02, 31.5], [-8.78, 5.07, 33.57], [-8.8, -5.04, 35.24], [-2.19, 3.81, 6.67], [-8.78, -2.53, 8.38], [-2.19, 6.34, 10.45], [-2.2, 3.8, 12.48], [-8.79, -2.54, 14.2], [-2.2, 6.34, 17.21], [-8.79, 0.0, 18.93], [-8.79, -2.54, 20.97], [-2.2, 6.34, 23.01], [-8.79, 0.0, 24.73], [-8.79, -2.54, 27.74], [-2.2, 6.34, 29.46], [-2.2, 3.79, 31.47], [-8.8, -2.52, 33.52], [-2.2, 6.34, 35.23], [-4.39, 7.61, 6.67], [-2.19, 8.88, 8.38], [-2.19, -1.26, 10.45], [-4.39, 7.61, 12.48], [-2.2, 8.88, 14.2], [-2.2, -1.27, 17.21], [0.0, 0.0, 18.93], [-2.2, 8.88, 20.97], [-2.2, -1.27, 23.01], [0.0, 0.0, 24.73], [-2.2, 8.88, 27.74], [-2.2, -1.27, 29.46], [-4.4, 7.62, 31.48], [-2.21, 8.85, 33.53], [-2.18, -1.27, 35.23], [-8.3, 1.27, 57.91], [-3.88, 5.09, 58.09], [-5.0, 1.86, 58.1], [-7.25, 4.45, 58.1], [-2.45, 6.34, 56.76], [-9.82, -0.04, 55.39], [-8.67, 3.23, 55.38], [-6.42, 0.61, 55.39], [-5.37, 3.8, 55.29], [-2.45, 6.34, 52.5], [-6.8, 2.56, 52.43], [-5.73, 5.65, 52.44], [-3.59, 3.19, 52.43], [-5.38, 3.8, 51.09], [-3.95, 5.04, 49.74], [-5.02, 1.95, 49.73], [-7.16, 4.42, 49.74], [-8.31, 1.27, 49.67], [-5.38, 3.81, 46.88], [-9.73, 0.03, 46.81], [-8.66, 3.12, 46.82], [-6.52, 0.66, 46.81], [-8.3, 1.27, 45.47], [-6.88, 2.51, 44.12], [-7.95, -0.58, 44.11], [-10.09, 1.89, 44.12], [-2.45, 6.34, 44.05], [-8.3, 1.26, 41.31], [-3.88, 5.12, 41.12], [-4.98, 1.85, 41.16], [-7.23, 4.46, 41.28], [-9.04, 5.07, 39.95], [-9.75, -0.02, 38.45], [-8.69, 3.22, 38.6], [-6.42, 0.67, 38.43], [-5.41, 3.82, 38.69], [-1.71, 2.53, 57.91], [-6.08, -1.25, 58.09], [-7.2, -4.48, 58.1], [-9.44, -1.89, 58.1], [-4.64, -0.0, 56.76], [-3.23, 1.23, 55.39], [-2.09, 4.5, 55.38], [-8.61, -5.73, 55.39], [-7.57, -2.54, 55.29], [-4.64, 0.0, 52.5], [-9.0, -3.78, 52.43], [-7.93, -0.69, 52.44], [-5.79, -3.15, 52.43], [-7.57, -2.54, 51.09], [-6.15, -1.3, 49.74], [-7.22, -4.39, 49.73], [-9.35, -1.92, 49.74], [-1.72, 2.54, 49.67], [-7.57, -2.53, 46.88], [-3.14, 1.3, 46.81], [-2.07, 4.39, 46.82], [-8.71, -5.68, 46.81], [-1.72, 2.54, 45.47], [-9.08, -3.83, 44.12], [-1.36, 0.68, 44.11], [-3.5, 3.15, 44.12], [-4.64, -0.0, 44.05], [-1.72, 2.53, 41.32], [-6.08, -1.21, 41.16], [-7.19, -4.48, 41.31], [-9.48, -1.91, 41.15], [-2.44, 6.34, 39.75], [-3.18, 1.21, 38.45], [-2.09, 4.46, 38.41], [-8.67, -5.74, 38.66], [-7.57, -2.57, 38.72], [-6.11, 7.61, 57.91], [-10.47, 3.82, 58.09], [-2.81, 8.2, 58.1], [-2.85, -0.62, 58.1], [-9.04, 5.07, 56.76], [-7.62, 6.31, 55.39], [-4.28, -1.84, 55.38], [-4.22, 6.95, 55.39], [-3.18, 10.14, 55.29], [-9.04, 5.07, 52.5], [-4.61, 8.91, 52.43], [-1.34, 0.58, 52.44], [-10.18, 1.93, 52.43], [-3.18, 10.15, 51.09], [-10.54, 3.77, 49.74], [-2.82, 8.29, 49.73], [-2.76, -0.65, 49.74], [-6.11, 7.61, 49.67], [-3.18, 10.15, 46.88], [-7.54, 6.37, 46.81], [-4.27, -1.96, 46.82], [-4.32, 7.0, 46.81], [-6.11, 7.61, 45.47], [-4.68, 8.85, 44.12], [-5.75, 5.76, 44.11], [-5.69, -3.19, 44.12], [-9.04, 5.07, 44.05], [-6.11, 7.62, 41.31], [-10.44, 3.82, 41.33], [-2.8, 8.17, 41.15], [-2.88, -0.64, 41.17], [-4.64, 0.0, 39.78], [-7.64, 6.32, 38.57], [-4.3, -1.88, 38.45], [-4.22, 6.98, 38.39], [-3.14, 10.16, 38.75]], "largest_force_eV_per_A": 0.031}, "notes_on_the_results": {"warnings": ["Spin–orbit coupling may close or invert Bi₂Te₃'s gap, so its edges may be out by a few tenths of an eV.", "In r²SCAN's narrower gaps the two crystals' bands overlap, so charge that passes between them may make the offsets too small.", "The comparison with measurements had no search of the whole zone, and took every spin–orbit shift from r²SCAN, so it doesn't test how the edges of Bi₂Te₃ are found here."]}, "run_times": ["structure search with the learned potential PET-MAD and D3 (213 atoms): 355 s on 16 vCPUs (AMD EPYC).", "r²SCAN+rVV10 potentials and edges of a bulk crystal in our DFT code, 2 runs (5 to 9 atoms): 6 to 7 s each on 16 vCPUs (AMD EPYC).", "HSE06 band edges of a bulk crystal in our DFT code, 2 runs (5 to 9 atoms): 10 s each on 16 vCPUs (AMD EPYC).", "r²SCAN+rVV10 relaxation of a slab in our DFT code, 3 runs (105 to 213 atoms): 54 to 541 s each on 16 vCPUs (Intel Xeon).", "r²SCAN+rVV10 single point of a slab in our DFT code, 3 runs (105 to 213 atoms): 70 to 394 s each on 16 vCPUs (Intel Xeon).", "HSE06 band edges of Bi₂Te₃, at listed points and over the zone, in our DFT code (5 atoms): 14 s on 16 vCPUs (AMD EPYC).", "HSE06 band edges of Bi₂Te₃ over the zone, without and with spin–orbit coupling, each started from r²SCAN, in our DFT code (5 atoms): 174 s on 16 vCPUs (Intel Xeon).", "HSE06 band edges of K₂PdCl₆, at listed points and over the zone, in our DFT code (9 atoms): 15 s on 16 vCPUs (Intel Xeon)."]}